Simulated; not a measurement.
{"formula": "Cm(OH)2Br", "space_group": "P2_1/m", "property": "effective masses", "method": {"name": "r²SCAN without spin–orbit coupling or phonons, as the bare bands' conductivity masses, averaged over each edge's carriers at 300 K", "program": "The DFT code and BoltzTraP2 26.3.1", "known_error": "We have no test on magnets or on bands as narrow as its electrons', whose masses depend strongly on the functional, and whose real carriers often hop as small polarons."}, "notes": ["A carrier's mass is the harmonic mean over directions.", "The distance to the next band is the least at one k-point, among the states within 0.1 eV of the edge.", "The masses are averaged over magnetic domains.", "The moments are held in their order, which a real crystal may have lost at 300 K. Another order, even of nearly the same energy, can halve or double a heavy mass.", "Values are capped at 50 mₑ. A heavier mass is only rough, and the interpolation's noise can make it far too light.", "In reality an actinide's 5f bands are much changed by spin–orbit coupling and by correlation, which are left out, so the figures for any edge that is made of them are only a rough guide.", "The remaining notes are on the crystal's structure and ground state.", "Nearly all the compounds of Cm from which the hull is built are copies of like elements' compounds, so a missing competing phase is likelier than usual.", "The gap in r²SCAN is typically 20 to 30% too narrow, by our tests.", "With spin–orbit coupling a gap in r²SCAN is usually too narrow, so it needn't be nearer the real one than the gap without.", "r²SCAN can choose the wrong magnetic order, or give one to a crystal that really has none."], "caution": "Some of these results are doubtful; see the notes after them.", "values": {"electron_mass_mₑ": "over 50", "electron_masses_by_direction_mₑ": {"at 5° from a": 41, "at 5° from the normal to the ab plane": "over 50", "along b": "over 50"}, "electron_density_of_states_mass_mₑ": 26, "effective_density_of_conduction_states_at_300_K_per_cm3": 3.3e+21, "distance_to_the_next_conduction_band_of_its_spin_eV": 0.0, "hole_mass_mₑ": 2.0, "hole_masses_by_direction_mₑ": {"along a": 0.92, "along b": 2.4, "normal to the ab plane": 37}, "hole_density_of_states_mass_mₑ": 3.6, "effective_density_of_valence_states_at_300_K_per_cm3": 1.7e+20, "distance_to_the_next_valence_band_of_its_spin_eV": 0.04}, "structure": {"cell": {"a": 6.273, "b": 3.889, "c": 7.059, "beta": 111.71}, "sites": [["Cm", "2e", 0.195, 0.25, 0.3761], ["O", "2e", 0.0681, 0.25, 0.6573], ["O", "2e", 0.6038, 0.25, 0.4242], ["H", "2e", 0.1861, 0.25, 0.7925], ["H", "2e", 0.6137, 0.25, 0.2908], ["Br", "2e", 0.7342, 0.25, 0.9398]], "relaxed_in": "r²SCAN", "starting_structure": "a guess, made by putting other elements into another crystal's structure, with its cell estimated from like compounds, by learned potentials and a fit to DFT's volumes"}, "ground_state": {"method": "r²SCAN", "program": "dft", "energy_above_hull_meV_per_atom": 0, "magnetic_order": "antiferromagnetic"}, "notes_on_the_results": {"notes": ["Electrons: 41.3 mₑ at 5° from a, 70 at 5° from the normal to the ab plane and 80 along b, with a harmonic mean of 59. Their density-of-states mass, with all bands and valleys, is 25.6 mₑ. At the edge's own wavevector, the next band of its spin lies 0.02 eV higher. Among the states within 0.1 eV of the edge, that vertical distance falls to zero.", "HSE06 puts a band edge in another valley, so the masses may differ from these.", "The magnetic cell is twice as large as the crystal's primitive cell. That folds the bands, so the next band can be the same one, brought from another wavevector."]}, "run_times": {"this_property": ["r²SCAN single point with band energies, 5 runs (24 atoms, 120 k-points, spin-polarised): from 48 s (bands at 88 k-points) to 86 s (bands at 320 k-points) on 16 vCPUs (AMD EPYC), summing to 5.4 min.", "BoltzTraP2, band interpolation and Boltzmann transport (24 atoms, 40 bands, 628 irreducible k-points): 22 s on 4 vCPUs (AMD EPYC).", "Together these used 88 vCPU-minutes."]}}